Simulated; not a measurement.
{"material": "P-3m1 Pr₂O₂S(0001) on I4/mmm Ba₂HfS₄(001)", "family": "junctions of semiconductors and insulators", "design": {"substrate": "Ba2HfS4", "film": "Pr2O2S", "fit": 1}, "method": "One abrupt interface between two stoichiometric slabs in vacuum, at 0 K, with the film strained to the substrate. Indices are on the axes of each space group's standard setting. Each crystal was relaxed beforehand in r²SCAN+rVV10 in VASP. The learned potential PET-MAD ranked its faces and endings, and with D3 chose the arrangement, and but for magnetic metals and some other magnets set the film's thinning and inner displacements and each slab's far face, which DFT holds as they are. r²SCAN+rVV10 in our DFT code (PAW, 480 eV, dipole correction) relaxed up to 6 Å on each side of the interface, and the same atoms of each slab alone, for up to three pairs of endings. The values are those of the pair with the highest work of separation less the cost of its two cuts, which is the potential's less what the bare slabs gain in DFT. Band edges are those of the unstrained bulk crystals in HSE06, plus any spin–orbit shift from r²SCAN in VASP, lined up by the atoms' potentials in each slab's middle, and followed to the interface along any field there.", "check_against_measurements": {"summary": "The valence offsets were compared with published measurements on 103 pairs, whatever face was measured, and the conduction offsets on 40, many of them derived from measured gaps. They were 0.91 and 0.93 eV off (root mean square). Half of the valence offsets were within 0.38 eV, but 19 missed by over 1 eV, and the worst by 3.9 eV. Sorted afterwards, those with a face that is said to be made neutral by a partly filled plane, or with a warning of a field, did no better than predicting no change, and those with a gap of over 6 eV were about 1.2 eV off. The work and the dipole are unchecked. About a fifth of the library was added after this comparison: most of its magnets, ordered alloys and semimetals, every crystal of over 24 atoms, and those with Pr, Nd or a noble gas.", "properties": {"valence offset": {"bar": "missed, with a mean error in a change of 0.92 eV, against a bar of 0.35 and 1.76 for predicting no change", "least_change_taken_as_resolved": "0.95 eV"}, "conduction offset": {"bar": "missed, with a mean error in a change of 0.70 eV, against a bar of 0.35 and 1.42 for predicting no change", "least_change_taken_as_resolved": "0.95 eV"}}}, "known_limit": "Our DFT code often warns that a k-mesh, which is shifted off Γ, lacks the crystal's symmetry. For 107 bulk crystals with that warning, the HSE06 gaps were within 0.1 eV of VASP's. Its effect on the slabs is untested.", "warnings": ["The 4f electrons of Pr are held in the core, as for a trivalent atom, by pslibrary's PAW files with an added f projector that was set by agreement with VASP.", "In real Pr₂O₂S, 4f levels can lie inside this gap, which may then be narrower by over 1 eV, with a higher valence edge, and neither code has them.", "Nothing tests how far the two crystals would react in time, or whether this interface could be grown. Other faces, endings or oxygen contents can give very different values."], "substrate": {"formula": "Ba2HfS4", "space_group": "I4/mmm", "lattice_lengths_A": [4.922, 4.922, 15.737], "face": "(001)", "cells_in_the_ending": 1, "outer_planes_before_relaxing": "S, Ba at 0.3 Å, HfS₂ at 2.6 Å", "on_the_relaxed_bare_face": "each element's outermost atom lies at a depth of 0.0 Å for S, 0.4 Å for Ba and 2.5 Å for Hf", "hse06_gap_eV": 1.62, "r2scan_rvv10_gap_without_spin_orbit_coupling_eV": 1.15, "spin_orbit_coupling_included": true, "bare_ionisation_energy_eV": 4.9, "bare_electron_affinity_eV": 3.28}, "film": {"formula": "Pr2O2S", "space_group": "P-3m1", "lattice_lengths_A": [3.997, 3.997, 6.865], "face": "(0001)", "cells_in_the_ending": 1, "outer_planes_before_relaxing": "O, Pr at 0.6 Å, S at 2.5 Å", "on_the_relaxed_bare_face": "each element's outermost atom lies at a depth of 0.0 Å for O, 0.6 Å for Pr and 2.5 Å for S", "note": "The lattice lengths are the unstrained crystal's, and the bare levels the strained film's.", "hse06_gap_eV": 3.88, "r2scan_rvv10_gap_without_spin_orbit_coupling_eV": 3.16, "spin_orbit_coupling_included": true, "bare_ionisation_energy_eV": 5.56, "bare_electron_affinity_eV": 1.68}, "fit": "5 cells of Pr₂O₂S(0001) on 3 of Ba₂HfS₄(001), with [1-100] along [1-10], in 72.7 Å² and 138 atoms; the film is strained by +4.5% and +0.5% in the plane and −2.2% along its normal", "values": {"valence_offset_eV": -0.45, "conduction_offset_eV": 1.8, "work_of_separation_J_per_m2": 0.7, "shortest_distance_across_A": 2.57, "interface_dipole_eV": 0.21, "alignment": "straddling (type I), with the lower conduction edge in Ba₂HfS₄ and the higher valence edge in Ba₂HfS₄"}, "standard_errors": {}, "definitions": {"valence_offset_eV": "The film's valence edge less the substrate's.", "conduction_offset_eV": "The film's conduction edge less the substrate's.", "work_of_separation_J_per_m2": "The energy to part the interface into two relaxed slabs, with the film still strained.", "shortest_distance_across_A": "The shortest distance between an atom of the substrate and one of the film.", "interface_dipole_eV": "How far joining raises the film's levels against the substrate's, from where a common vacuum level puts them."}, "search": ["the learned potential PET-MAD, with D3's dispersion, relaxed 32 placings, and has a work of separation of 0.74 J/m² for this one", "Ba₂HfS₄ ends, before relaxing and in one cell of its face, in S, Ba at 0.3 Å, HfS₂ at 2.6 Å", "Pr₂O₂S ends, before relaxing and in one cell of its face, in O, Pr at 0.6 Å, S at 2.5 Å", "the potential has no spin, and was given La in place of Pr"], "other_endings": [], "bonding": "shortest distance across 2.57 Å (O–Ba, the film's atom first); contacts within 1.17 times their covalent radii and 0.7 Å of both atoms' shortest: O–Ba 4.1 per nm² at 2.57–2.76 Å, Pr–S 4.1 per nm² at 2.95–3.19 Å", "structure": {"cell_A": [[4.922, 4.922, 0.0], [-9.844, 4.922, 0.0], [0.0, 0.0, 56.0]], "symbols": "S Ba Hf S S Ba S S Ba Hf S S Ba S S Ba Hf S S Ba S S Ba Hf S S Ba S S Ba Hf S S Ba S S Ba Hf S S Ba S S Ba Hf S S Ba S S Ba Hf S S Ba S S Ba Hf S S Ba S O Pr S Pr O O Pr S Pr O O Pr S Pr O O Pr S Pr O O Pr S Pr O O Pr S Pr O O Pr S Pr O O Pr S Pr O O Pr S Pr O O Pr S Pr O O Pr S Pr O O Pr S Pr O O Pr S Pr O O Pr S Pr O O Pr S Pr O", "substrate_atoms": 63, "positions_from_the_learned_potential_A": [[-4.93, 4.92, 7.06], [-2.46, 7.38, 7.47], [-4.92, 4.92, 9.57], [-7.38, 4.92, 9.61], [-4.92, 2.46, 9.61], [-2.46, 7.38, 11.85], [-4.92, 4.92, 12.17], [-2.46, 7.38, 14.92], [-4.92, 4.92, 15.24], [-2.46, 7.38, 17.48], [-0.0, 7.38, 17.48], [-7.38, 4.92, 17.48], [-4.92, 4.92, 19.72], [-2.46, 7.38, 20.04], [-4.92, 4.92, 22.79], [-2.46, 7.38, 23.11], [-4.94, 4.92, 25.27], [-2.47, 4.89, 25.32], [-4.93, 7.37, 25.26], [-2.49, 7.32, 27.43], [-4.97, 4.94, 27.89], [-4.93, 9.84, 7.06], [-7.38, 7.38, 7.47], [-4.92, 9.84, 9.57], [2.46, 4.92, 9.61], [-4.92, 7.38, 9.61], [2.46, 2.46, 11.85], [4.92, 4.92, 12.17], [2.46, 2.46, 14.92], [4.92, 4.92, 15.24], [2.46, 2.46, 17.48], [-4.92, 7.38, 17.48], [2.46, 4.92, 17.48], [0.0, 0.0, 19.72], [2.46, 2.46, 20.04], [4.92, 4.92, 22.79], [2.46, 2.46, 23.11], [-4.93, 9.83, 25.37], [-7.38, 4.93, 25.25], [-0.04, 2.46, 25.52], [-7.3, 7.18, 27.51], [-4.67, 9.6, 27.9], [-0.0, 4.92, 7.06], [-2.46, 2.46, 7.47], [0.0, 4.92, 9.57], [-2.46, 4.92, 9.61], [0.0, 2.46, 9.61], [-2.46, 2.46, 11.85], [-0.0, 4.92, 12.17], [-2.46, 2.46, 14.92], [-0.0, 4.92, 15.24], [-2.46, 2.46, 17.48], [-0.0, 2.46, 17.48], [-2.46, 4.92, 17.48], [0.0, 4.92, 19.72], [-2.46, 2.46, 20.04], [-0.0, 4.92, 22.79], [-2.46, 2.46, 23.11], [0.0, 4.92, 25.38], [2.46, 4.91, 25.47], [-4.92, 2.47, 25.25], [-2.73, 2.61, 27.56], [-0.07, 5.19, 27.91], [-1.41, 2.7, 48.94], [-3.71, 3.35, 48.4], [1.87, 5.97, 46.45], [-1.41, 2.69, 44.51], [-3.69, 3.37, 43.89], [-1.41, 2.68, 42.13], [-3.7, 3.35, 41.53], [1.88, 5.98, 39.65], [-1.4, 2.7, 37.77], [-3.69, 3.37, 37.17], [-1.41, 2.68, 35.42], [-3.72, 3.37, 34.79], [1.84, 6.05, 33.0], [-1.33, 2.71, 31.21], [-3.44, 3.16, 30.2], [-4.36, 5.65, 48.94], [-6.66, 6.3, 48.4], [-6.0, 4.0, 46.45], [-4.36, 5.65, 44.51], [-6.64, 6.32, 43.89], [-4.37, 5.64, 42.13], [-6.65, 6.31, 41.53], [-6.0, 4.01, 39.65], [-4.36, 5.65, 37.77], [-6.64, 6.32, 37.17], [-4.37, 5.64, 35.42], [-6.63, 6.29, 34.77], [-6.01, 4.01, 32.68], [-4.18, 5.45, 30.69], [-7.28, 6.63, 30.05], [-0.42, 6.63, 48.94], [-2.72, 7.29, 48.4], [-2.07, 4.99, 46.45], [-0.43, 6.63, 44.51], [-2.7, 7.3, 43.89], [-0.43, 6.62, 42.13], [-2.71, 7.29, 41.53], [-2.06, 4.99, 39.65], [-0.42, 6.63, 37.77], [-2.7, 7.3, 37.17], [-0.43, 6.62, 35.42], [-2.72, 7.31, 34.76], [-2.12, 5.05, 32.87], [-0.35, 6.5, 30.79], [-2.6, 6.94, 30.04], [2.53, 3.68, 48.94], [0.23, 4.33, 48.4], [0.89, 2.03, 46.45], [2.53, 3.68, 44.51], [0.25, 4.35, 43.89], [2.52, 3.67, 42.13], [0.24, 4.34, 41.53], [0.9, 2.04, 39.65], [2.53, 3.68, 37.77], [0.25, 4.35, 37.17], [2.52, 3.67, 35.42], [0.23, 4.34, 34.81], [0.95, 1.99, 32.99], [2.48, 3.77, 31.13], [0.28, 4.3, 30.76], [-8.3, 4.66, 48.94], [-0.75, 0.4, 48.4], [-5.02, 7.94, 46.45], [-8.3, 4.66, 44.51], [-0.74, 0.41, 43.89], [-8.31, 4.65, 42.13], [-0.74, 0.4, 41.53], [-5.01, 7.94, 39.65], [-8.29, 4.67, 37.77], [-0.74, 0.41, 37.17], [-8.31, 4.65, 35.42], [-0.74, 0.39, 34.81], [-4.97, 7.87, 32.77], [-8.5, 4.83, 30.73], [-0.87, 0.55, 30.64]], "relaxed_positions_A": [[-4.93, 4.92, 7.06], [-2.46, 7.38, 7.47], [-4.92, 4.92, 9.57], [-7.38, 4.92, 9.61], [-4.92, 2.46, 9.61], [-2.46, 7.38, 11.85], [-4.92, 4.92, 12.17], [-2.46, 7.38, 14.92], [-4.92, 4.92, 15.24], [-2.46, 7.38, 17.48], [0.0, 7.38, 17.48], [-7.38, 4.92, 17.48], [-4.92, 4.92, 19.72], [-2.46, 7.38, 20.04], [-4.92, 4.92, 22.79], [-2.46, 7.38, 23.11], [-4.93, 4.92, 25.28], [-2.47, 4.9, 25.32], [-4.94, 7.37, 25.27], [-2.5, 7.33, 27.48], [-4.96, 4.95, 27.91], [-4.93, 9.84, 7.06], [-7.38, 7.38, 7.47], [-4.92, 9.84, 9.57], [2.46, 4.92, 9.61], [-4.92, 7.38, 9.61], [2.46, 2.46, 11.85], [4.92, 4.92, 12.17], [2.46, 2.46, 14.92], [4.92, 4.92, 15.24], [2.46, 2.46, 17.48], [-4.92, 7.38, 17.48], [2.46, 4.92, 17.48], [0.0, 0.0, 19.72], [2.46, 2.46, 20.04], [4.92, 4.92, 22.79], [2.46, 2.46, 23.11], [-4.93, 9.83, 25.39], [-7.38, 4.93, 25.25], [-0.04, 2.46, 25.52], [-7.3, 7.16, 27.58], [-4.66, 9.62, 27.91], [-0.0, 4.92, 7.06], [-2.46, 2.46, 7.47], [0.0, 4.92, 9.57], [-2.46, 4.92, 9.61], [0.0, 2.46, 9.61], [-2.46, 2.46, 11.85], [0.0, 4.92, 12.17], [-2.46, 2.46, 14.92], [0.0, 4.92, 15.24], [-2.46, 2.46, 17.48], [0.0, 2.46, 17.48], [-2.46, 4.92, 17.48], [0.0, 4.92, 19.72], [-2.46, 2.46, 20.04], [0.0, 4.92, 22.79], [-2.46, 2.46, 23.11], [0.0, 4.92, 25.39], [2.46, 4.9, 25.47], [-4.93, 2.48, 25.26], [-2.74, 2.6, 27.62], [-0.1, 5.22, 27.92], [-1.43, 2.66, 48.87], [-3.73, 3.32, 48.32], [1.85, 5.94, 46.37], [-1.44, 2.66, 44.44], [-3.71, 3.33, 43.81], [-1.44, 2.65, 42.06], [-3.72, 3.32, 41.46], [1.86, 5.94, 39.58], [-1.43, 2.67, 37.7], [-3.71, 3.33, 37.1], [-1.44, 2.65, 35.34], [-3.74, 3.34, 34.74], [1.81, 6.01, 32.99], [-1.36, 2.66, 31.25], [-3.47, 3.14, 30.23], [-4.38, 5.62, 48.87], [-6.68, 6.27, 48.32], [-6.03, 3.97, 46.37], [-4.39, 5.61, 44.44], [-6.67, 6.29, 43.81], [-4.39, 5.61, 42.06], [-6.67, 6.28, 41.46], [-6.02, 3.98, 39.58], [-4.38, 5.62, 37.7], [-6.67, 6.29, 37.1], [-4.39, 5.61, 35.34], [-6.66, 6.26, 34.73], [-6.03, 3.98, 32.66], [-4.21, 5.43, 30.72], [-7.22, 6.58, 30.08], [-0.45, 6.6, 48.87], [-2.75, 7.26, 48.32], [-2.09, 4.96, 46.37], [-0.45, 6.6, 44.44], [-2.73, 7.27, 43.81], [-0.45, 6.59, 42.06], [-2.74, 7.26, 41.46], [-2.08, 4.96, 39.58], [-0.44, 6.6, 37.7], [-2.73, 7.27, 37.1], [-0.45, 6.59, 35.34], [-2.74, 7.27, 34.71], [-2.14, 5.02, 32.84], [-0.38, 6.49, 30.83], [-2.63, 7.02, 30.08], [2.51, 3.65, 48.87], [0.21, 4.3, 48.32], [0.86, 2.0, 46.37], [2.5, 3.65, 44.44], [0.23, 4.32, 43.81], [2.5, 3.64, 42.06], [0.22, 4.31, 41.46], [0.87, 2.01, 39.58], [2.51, 3.65, 37.7], [0.23, 4.32, 37.1], [2.5, 3.64, 35.34], [0.22, 4.31, 34.76], [0.93, 1.94, 32.97], [2.46, 3.71, 31.19], [0.25, 4.25, 30.75], [-8.32, 4.63, 48.87], [-0.78, 0.36, 48.32], [-5.04, 7.91, 46.37], [-8.33, 4.63, 44.44], [-0.76, 0.38, 43.81], [-8.33, 4.62, 42.06], [-0.77, 0.37, 41.46], [-5.04, 7.91, 39.58], [-8.32, 4.63, 37.7], [-0.76, 0.38, 37.1], [-8.33, 4.62, 35.34], [-0.76, 0.36, 34.76], [-4.99, 7.83, 32.76], [-8.51, 4.77, 30.76], [-0.9, 0.48, 30.64]], "largest_force_eV_per_A": 0.029}, "run_times": ["structure search with the learned potential PET-MAD and D3 (138 atoms): 146 s on 16 vCPUs (AMD EPYC).", "r²SCAN+rVV10 potentials and edges of a bulk crystal in our DFT code, 2 runs (5 to 7 atoms): 5 to 10 s each on 16 vCPUs (AMD EPYC).", "HSE06 band edges of a bulk crystal in our DFT code (7 atoms): 9 s on 16 vCPUs (AMD EPYC).", "HSE06 band edges of a bulk crystal in our DFT code (5 atoms): 16 s on 16 vCPUs (AMD EPYC).", "r²SCAN+rVV10 relaxation of a slab in our DFT code, 3 runs (63 to 138 atoms): 62 to 592 s each on 16 vCPUs (AMD EPYC).", "r²SCAN+rVV10 single point of a slab in our DFT code, 3 runs (63 to 138 atoms): 26 to 203 s each on 16 vCPUs (AMD EPYC)."]}